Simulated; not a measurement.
{"formula": "LiLuF4", "space_group": "I4_1/a", "property": "relaxed structure and ground state", "method": {"name": "rVV10", "program": "VASP 6.6.1", "in_general": "The crystal is relaxed with density functional theory in VASP, a plane-wave PAW code, using rVV10, a nonlocal van der Waals functional, with spin. DFT starts from a learned potential's guess (PET-MAD or PET-OMat) where that lies near the starting structure, and from the starting structure too where the guess goes far. A few collinear magnetic orders are tried wherever a moment survives, and the relaxation keeps the starting symmetry unless such an order lowers it. All this is at 0 K, for perfectly ordered crystals, without zero-point energy, spin–orbit coupling or a Hubbard U. VASP gives the energies, forces and stresses, and our own optimiser moves the atoms and the cell, with the stress corrected for the finite cutoff."}, "structure": {"origin_choice": 2, "cell": {"a": 5.155, "c": 10.658}, "sites": [["Li", "4a", 0, 0.25, 0.125], ["Lu", "4b", 0, 0.25, 0.625], ["F", "16f", 0.166, 0.0306, 0.7942]], "relaxed_in": "rVV10", "starting_structure": "a guess, made by putting other elements into another crystal's structure, and relaxing or resizing it with learned potentials", "before_relaxation": {"space_group": "I4_1/a", "origin_choice": 2, "cell": {"a": 5.132, "c": 10.507}, "sites": [["Li", "4a", 0, 0.25, 0.125], ["Lu", "4b", 0, 0.25, 0.625], ["F", "16f", 0.1673, 0.0328, 0.7937]]}}, "values": {"volume_Å3_per_atom": 11.8, "density_g_per_cm3": 6.05, "formation_energy_eV_per_atom": -3.862, "band_gap_eV": 6.94, "least_direct_gap_eV": 6.99, "magnetic_order": "none"}, "notes_on_the_results": {"notes": ["Relaxed LiLuF₄: space group I4_1/a, 12 atoms in the primitive cell, 11.80 Å³ per atom, 6.05 g/cm³", "Neighbours: Li has 4 F at 1.89 Å [LiF₄ tetrahedron, angles 102 to 126°]. Lu has 8 F (4 at 2.23 and 4 at 2.29 Å) [LuF₈ triangular dodecahedron]. F has 1 Li at 1.89 Å and 2 Lu at 2.23 and 2.29 Å. The shortest Li–Lu distance is 3.65 Å, Li–Li 3.71 Å and Lu–Lu 3.71 Å.", "Formation energy: −3.862 eV per atom, from bcc Li (space group Im-3m), hcp Lu (space group P6_3/mmc) and F₂ molecules.", "Magnetism: no moments survive from a start with parallel spins.", "Band gap (rVV10): 6.94 eV, indirect, from a point near k = (0.22, 0.22, 0.78) to Γ. The least direct gap is 6.99 eV, at Γ. Here k is in the reciprocal axes of the conventional cell."]}, "run_times": {"this_calculation": ["The learned potential PET-MAD, first guess at the structure, which DFT may not use (12 atoms): 15 s on 4 vCPUs (Intel Xeon).", "VASP, rVV10 single point, 2 runs (12 atoms): 71 s (32 k-points, spin-polarised, light settings) and 86 s (128 k-points) on 16 vCPUs (AMD EPYC).", "The learned potential PET-OMat, finite-difference Hessian to precondition DFT's relaxation (12 atoms): 10 s on 4 vCPUs (Intel Xeon).", "VASP, rVV10 relaxation (12 atoms, 32 k-points, 3 steps): 2.0 min on 16 vCPUs (AMD EPYC).", "VASP, rVV10 single point with band energies (12 atoms, 75 k-points, bands at 99 k-points): 2.0 min on 16 vCPUs (Intel Xeon).", "Together these used 1.8 vCPU-hours."]}}